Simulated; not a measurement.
{"property": "binding of a point defect to a dislocation", "host": "Mo", "host_structure": "bcc", "dislocation": "1/2⟨111⟩ edge dislocation", "burgers_vector": "1/2⟨111⟩, 2.71 Å long", "line": "⟨112⟩", "glide_plane": "{110}", "defect": "Y in place of Mo", "series": ["Substitutes for Mo, and its vacancy, at the 1/2⟨111⟩ edge dislocation in Mo, by defect", "Y in place of Mo at the dislocations of Mo, by dislocation", "Substitutional Y at the 1/2⟨111⟩ edge dislocation in bcc elements, by host"], "definition": "The defect's energy in the perfect crystal less that at its best place found at the core, each over the same cell without it, so that a positive value means attraction. The defect is defined by the atoms added and removed, and may take any shape.", "cell": "A periodic cell of 609 atoms, 7.7 Å long along the line, has two straight dislocations of opposite sign. Each lies 24 Å from the nearest other, and the cell was strained to cancel its mean normal stresses across the line, which leaves shear stresses of up to 0.1 GPa. One dislocation takes the defect.", "method": "Plane-wave PAW DFT in our DFT code, at 0 K, with no vibrations or spin–orbit coupling. Every run has a cutoff of 330 eV (the middle of its fade, and below the program's default for many elements) and Gaussian smearing of 0.25 eV. PBEsol relaxed the structures, at its own lattice. The values in r²SCAN and RPBE are single points on those, scaled to each one's own volume. Each supercell's energy follows our DFT code's search for lower electronic states, magnetic ones included. The reference is a perfect supercell of 216 atoms with the same length along the line. Forces are under 0.02 eV/Å, with the atoms over 11 Å across the line from the defect held, on a 1×1×2 k-mesh that is shifted by a quarter step. Half-shifted meshes of 2×2×8 and 3×3×8 in the two cells, run from the same moments with no new search, change PBEsol's binding by +0.06 eV, which is added to each method's value. They also decide between places within 0.08 eV.", "search": "At the core the learned potential PET-MAD made 48 relaxations, from unlike sites and from random leaps. DFT relaxed 5 structures: the lowest of those and some sites picked for their strain or bonding. The perfect crystal was searched likewise, with 1 in DFT.", "known_errors": "This kind of calculation narrowly missed its check against measurements. r²SCAN gave 9 of 13 bindings within a factor of 1.5 (median error 18%), while H in Al, N in Fe, O in Ta and Ag in Al were 36 to 70% too weak. Differences between like cases had 13 of 16 signs right, but a median error of 53%, where 50% was allowed. That covers only the hosts Al, Fe, Ni, Cu, Ag, Ta and W. In a test with embedded-atom potentials, this cell bound a vacancy 6% more strongly in W and 2% more strongly in Fe than a cell over twice as wide. In 5 DFT repeats, a line at least half as long again changed the binding by 0.015 eV (3%) on average. In 11 random cases, a search twice as wide and from another seed changed none by over 0.03 eV (3%). On nine bindings in Al, Cu, Mo and W, eight of them in smaller cells, r²SCAN in VASP differed by 0.012 eV (2%) on average, and by at most 0.035 eV (9%). On 27 in Al, Nb and Ta it differed by 0.029 eV (4%) on average, and most for Fe, whose moments differed too: by 0.12 eV (14%) in Ta, and by 0.23 eV in Nb, where our DFT code found no binding. In 58 tests of r²SCAN, PBEsol and RPBE on small cells, these settings gave forces within 0.5% of those at 600 eV with the default cores.", "binding_energy_eV": {"PBEsol": 1.75, "r²SCAN": 1.91, "RPBE": 1.76}, "agreement": "All find attraction. They span 0.16 eV, or 9% of their mean size.", "by_place": {"about": "PBEsol's binding at each unlike place that it relaxed, on the relaxations' mesh, plus the finer meshes' change of the best place's binding. So the other rows can be 0.1 eV off.", "columns": ["x from the core's middle (Å)", "y", "the clean site's volume (% over the crystal's)", "nearest atoms", "binding (eV)"], "rows": [[0.3, 1.7, 15.5, "14 Mo at 2.81–3.41 Å", 1.75], [-0.7, 1.7, 15.0, "14 Mo at 2.81–3.41 Å", 1.73], [-4.7, -13.9, 0.0, "14 Mo at 2.78–3.18 Å", -0.02, "between the dislocations"], [-1.7, -0.4, -2.7, "10 Mo at 2.53–3.14 Å", -0.31], [-0.2, -2.8, -4.9, "14 Mo at 2.65–3.13 Å", -0.53]]}, "structures_in_PBEsol": {"about": "Of the main states. Atoms are given in Å from the guest, with z along the line, and at the core y normal to {110}. The crystal's nearest neighbours are 2.71 Å apart. A Löwdin charge depends on its basis, and suits only a comparison of the two places.", "clean_core": {"atoms_unlike_the_crystal's_by_common_neighbour_analysis_in_7.67_ang_of_line": {"other": 12}}, "at_the_core": {"ang_from_the_core's_middle": 1.7, "side": "away from the extra half-plane (stretched)", "clean_site's_Voronoi_volume_percent_over_the_crystal's": 15.5, "nearest_atoms": "14 Mo at 2.81–3.41 Å", "ang_off_its_site": 0.14, "host_atoms_that_moved_over_0.3_bonds": 0, "Lowdin_charge_e": -0.28, "moment_added_to_the_cell_muB": 0.0, "atoms": ["Y 0.00 0.00 0.00", "Mo 0.38 -2.45 1.34", "Mo -0.41 -2.45 -1.33", "Mo -1.04 2.27 1.33", "Mo 1.04 2.27 -1.33", "Mo 1.29 0.06 2.70", "Mo -1.29 0.05 -2.70", "Mo 2.03 -2.23 -1.23", "Mo 3.26 0.17 0.05", "Mo -3.27 0.16 -0.05", "Mo -2.01 2.22 -1.31", "Mo 2.01 2.23 1.30", "Mo -2.07 -2.24 1.23", "Mo 2.27 0.13 -2.53", "Mo -2.28 0.12 2.53", "Mo 2.84 -2.14 1.31", "Mo -2.87 -2.15 -1.31"]}, "in_the_perfect_crystal": {"nearest_atoms": "14 Mo at 2.78–3.17 Å", "ang_off_its_site": 0.0, "host_atoms_that_moved_over_0.3_bonds": 0, "Lowdin_charge_e": -0.48, "moment_added_to_the_cell_muB": 0.0, "atoms": ["Y 0.00 0.00 0.00", "Mo 0.94 0.00 2.61", "Mo -0.94 0.00 -2.62", "Mo 0.93 2.28 -1.31", "Mo -0.93 -2.28 1.31", "Mo -0.93 2.28 1.31", "Mo 0.93 -2.28 -1.31", "Mo 2.80 0.00 0.00", "Mo -2.80 0.00 0.00", "Mo -1.83 -2.24 -1.29", "Mo 1.83 2.24 1.29", "Mo 1.83 -2.24 1.29", "Mo -1.83 2.24 -1.29", "Mo -1.83 0.00 2.59", "Mo 1.83 0.00 -2.59"]}}, "run_times": ["PBEsol relaxation of the host alone in the dipole's cell, with a search for lower electronic states, in our DFT code (609 atoms): 185 s on one H200.", "a search of a defect's sites and shapes, with the learned potential PET-MAD, 2 runs (216 to 609 atoms): 70 to 149 s each on 16 vCPUs (Intel Xeon).", "PBEsol relaxation of the defect in the dipole's cell, with a search for lower electronic states, in our DFT code, 4 runs (609 atoms): 235 to 242 s each on one H200.", "PBEsol relaxation of the defect in the dipole's cell, with a search for lower electronic states, in our DFT code (609 atoms): 228 s on one H100.", "PBEsol single point of the host alone in the dipole's cell, on a finer mesh, in our DFT code (609 atoms): 98 s on one H100.", "PBEsol single point of the defect in the dipole's cell, on a finer mesh, in our DFT code (609 atoms): 114 s on one H100.", "PBEsol single point of the defect in the dipole's cell, on a finer mesh, in our DFT code (609 atoms): 88 s on one H200.", "r²SCAN single point of the defect in the dipole's cell, with a search for lower electronic states, in our DFT code (609 atoms): 371 s on one H200.", "r²SCAN single point of the host alone in the dipole's cell, with a search for lower electronic states, in our DFT code (609 atoms): 339 s on one H100.", "RPBE single point of the defect in the dipole's cell, with a search for lower electronic states, in our DFT code (609 atoms): 208 s on one H200.", "RPBE single point of the host alone in the dipole's cell, with a search for lower electronic states, in our DFT code (609 atoms): 151 s on one H200.", "PBEsol relaxation of the host alone in the perfect supercell, with a search for lower electronic states, in our DFT code (216 atoms): 730 s on 16 vCPUs (AMD EPYC).", "PBEsol relaxation of the defect in the perfect supercell, with a search for lower electronic states, in our DFT code (216 atoms): 1,268 s on 16 vCPUs (AMD EPYC).", "PBEsol single point of the host alone in the perfect supercell, on a finer mesh, in our DFT code (216 atoms): 25 s on one H200.", "PBEsol single point of the defect in the perfect supercell, on a finer mesh, in our DFT code (216 atoms): 29 s on one H200.", "r²SCAN single point of the defect in the perfect supercell, with a search for lower electronic states, in our DFT code (216 atoms): 2,652 s on 16 vCPUs (AMD EPYC).", "r²SCAN single point of the host alone in the perfect supercell, with a search for lower electronic states, in our DFT code (216 atoms): 1,361 s on 16 vCPUs (AMD EPYC).", "RPBE single point of the defect in the perfect supercell, with a search for lower electronic states, in our DFT code (216 atoms): 1,189 s on 16 vCPUs (AMD EPYC).", "RPBE single point of the host alone in the perfect supercell, with a search for lower electronic states, in our DFT code (216 atoms): 723 s on 16 vCPUs (AMD EPYC)."]}